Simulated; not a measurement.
{"reaction": "Rh(hfac)(CO)2 + SiH2Cl2 → RhCl(CO)2 + SiH2ClOC(CF3)(CHC(CF3)(O))", "what": "Exchange of ligands in the gas: hfac on Rh changes places with Cl on the Si of SiH2Cl2.", "abbreviations": {"hfac": "hexafluoroacetylacetonate, C5HO2F6"}, "about": "One reaction of two uncharged molecules in the gas. The first is a precursor for atomic layer or chemical vapour deposition, a fragment of one or the product of its earlier exchanges, and the other a co-reactant, etchant, by-product or radical that it may meet. Such reactions run where doses overlap, and are only analogues of those on a surface. The reaction was listed by rule, so the same pair may react faster in another way, and its molecules may never have been made. Each is taken as a monomer, though some, such as BH3 and many of Al's, dimerise. Formulas show which atoms are joined, and no multiple bonds.", "method": {"program": "PySCF 2.15.1, in Gaussian basis sets with density fitting. Elements beyond Kr have scalar-relativistic core potentials, and lighter ones no relativity.", "search": "The learned potential OrbMol-v2 searched each molecule's shapes, conformers and spins. It sought the path from random guesses with the bonds half made, and by drawing the free molecules together, and followed each saddle down on both sides. Isomers of one complex are taken to interconvert freely.", "structures": "The lowest few forms of each molecule and the lowest path's saddles were relaxed in ωB97X-D3(BJ), in def2-TZVP with def2-SVP on C and H. So were that path's intermediates, and the reactants' complex and the deepest one where the potential binds them by over 34 kJ/mol, in one whole spin. That functional also gave the harmonic vibrations (by finite differences), the dipoles, the Mayer bond orders and the Hirshfeld charges, whose free atoms are spherical, spin-restricted Hartree–Fock ones.", "energies": "Single points on those structures in def2-TZVPD, with no counterpoise correction. ωB97M-V is the main method, and each molecule has the spin that is lowest in it. Open shells are unrestricted, and so is a singlet saddle, pair's complex or molecule with a partly filled d shell, where ωB97X-D3(BJ) finds that lower. Those states were tested for stability only in that functional, from which the others start. The d⁰ molecules of Cr, Ru and Os were tested too, unless a doubt says otherwise, but are taken as open shells only where all four functionals prefer that by 8 kJ/mol or more, since exact exchange favours it. Other singlet molecules are restricted and untested. r²SCAN has no exact exchange, and usually puts barriers too low. Spin–orbit coupling is left out, but for the levels of free O, OH and halogen atoms, which are from separate first-order PBE0 runs in our DFT code.", "thermal_terms": "Ideal gases at 1 bar, of rigid rotors with unscaled harmonic vibrations, each in one conformer. The entropy of modes under about 100 cm⁻¹ is damped by Grimme's formula. All the methods share these terms.", "rates": "Transition-state theory from the free reactants over each saddle, with Eckart's tunnelling. That is in series with their meeting, as hard spheres 5 Å across, and with the products' parting, by detailed balance with such a meeting (or for a single product, with its falling apart at kT/h). They're forward rates, in the limit of high pressure, with any complex in a steady state. An error of 10 kJ/mol changes one eightfold at 300 °C. The shared entropies' error can be tenfold too, and isn't in the spread."}, "known_errors": ["Against measurements on small molecules, ωB97M-V missed three of our five marks. Its reaction enthalpies are off by 7 kJ/mol on average (8%) in 27 cases with no transition metal, which passed, and by 20 (24%) in 14 with one, which missed. Its 16 rates of abstraction are off threefold on average, which passed. Its 12 other rates are off twentyfold, and their changes between like cases by 106%, which missed. The worst are its only two of transition metals: Ti(NMe2)4 with NH3 is ten million times too slow, for no known reason, and Fe(CO)4 with H2, which changes spin, 20,000 times too fast. Its 20 activation energies are off by 7 kJ/mol (42%), which missed. In that order CCSD(T), which lacks that Ti case, is off by 6%, 16%, elevenfold, eightfold and 21%. Four more cases have no calculated rate. Nearly all the rates are of silanes and germanes, and none is of Mo, W, Ru, Rh or Ir, nor of an exchange between centres, a silylation, an addition to an oxo or a transfer of O.", "In 47 random cases with a rate, most of them small, a separate search from other random starts gave one over ten times higher in 1 (2%), by 300,000 times, and over ten times lower in 2.", "DFT refines only the potential's lowest saddle for a stage, unless that fails. "], "molecules": {"Rh(hfac)(CO)2": {"spin": "singlet", "reacting_bonds": ["Rh–O 2.05 Å, order 0.37; summed over that group's 2 donor atoms, 0.74"], "charges_e": ["Rh +0.25"], "dipole_D": 1.22, "symmetry_number": 2}, "SiH2Cl2": {"spin": "singlet", "reacting_bonds": ["Si–Cl 2.04 Å, order 1.18"], "charges_e": ["Si +0.35"], "dipole_D": 1.23, "symmetry_number": 2}, "RhCl(CO)2": {"spin": "singlet", "reacting_bonds": ["Rh–Cl 2.24 Å, order 0.84"], "charges_e": ["Rh +0.27"], "dipole_D": 3.4, "symmetry_number": 1}, "SiH2ClOC(CF3)(CHC(CF3)(O))": {"spin": "singlet", "reacting_bonds": ["Si–O 1.68 Å, order 0.94; summed over that group's 2 donor atoms, 1.07"], "charges_e": ["Si +0.40"], "dipole_D": 1.23, "symmetry_number": 1}}, "reaction_enthalpy_at_298_K_kJ_mol": {"ωB97M-V": 108.9, "PW6B95-D3(BJ)": 108.1, "PBE0-D3(BJ)": 111.2, "r²SCAN-D4": 119.3, "range": "11.2 kJ/mol, 10% of their mean size", "signs": "agree"}, "of_which_zero_point_kJ_mol": -1.1, "reaction_entropy_at_298_K_J_mol_K": 35.7, "ωB97M-V_reaction_free_energy_at_1_bar_kJ_mol": {"100 °C": 95.8, "200 °C": 92.5, "300 °C": 89.3, "400 °C": 86.1}, "paths": [{"whole_spin": "singlet", "tries": 176, "path": "The lowest found. A lower one may exist.", "stages": [{"saddle_between": "the reactants' complex and the products' complex, by descents on the potential, whose saddle is like this one", "imaginary_mode_cm-1": "131i", "enthalpy_over_the_free_reactants_at_298_K_kJ_mol": {"ωB97M-V": 88.1, "PW6B95-D3(BJ)": 87.5, "PBE0-D3(BJ)": 90.7, "r²SCAN-D4": 92.2, "range": "4.7 kJ/mol, 5% of their mean size", "signs": "agree"}, "of_which_zero_point_kJ_mol": 2.3, "entropy_at_298_K_J_mol_K": -178.9, "parting": ["Rh–O 2.13 Å, order 0.25", "Si–Cl 2.36 Å, order 0.65"], "forming": ["Rh–Cl 2.38 Å, order 0.54", "Si–O 1.82 Å, order 0.64"], "charge_on_the_first_reactants_atoms_e": 0.16, "structure_Å": "Rh 0.00 0.00 0.00; C -1.50 1.02 -0.46; O -2.40 1.66 -0.74; C -0.95 -1.55 -0.30; O -1.51 -2.52 -0.46; O 1.07 0.20 2.49; C 1.00 1.33 3.11; C 1.09 2.54 2.47; H 1.06 3.45 3.06; C 1.28 2.66 1.06; O 1.12 1.81 0.18; C 1.77 4.05 0.57; F 1.81 4.12 -0.76; F 3.00 4.30 1.05; F 0.94 5.01 1.02; C 0.82 1.32 4.64; F 0.07 0.28 5.02; F 2.00 1.25 5.27; F 0.20 2.44 5.06; Cl 1.92 -1.32 0.46; Si 1.79 -1.45 2.81; H 0.56 -2.27 2.83; H 2.20 -1.00 4.16; Cl 3.44 -2.74 2.64"}], "lowest_complexes_found": [{"what": "the products' complex", "enthalpy_over_the_free_reactants_at_298_K_kJ_mol": {"ωB97M-V": 3.2, "PW6B95-D3(BJ)": 1.7, "PBE0-D3(BJ)": 5.2, "r²SCAN-D4": 11.3, "range": "9.6 kJ/mol, of values near zero", "signs": "too near zero to tell"}, "entropy_at_298_K_J_mol_K": -175.4, "parting": ["Rh–O 3.74 Å, order 0.00", "Si–Cl 2.66 Å, order 0.36"], "forming": ["Rh–Cl 2.35 Å, order 0.55", "Si–O 1.81 Å, order 0.76; summed over that group's 2 donor atoms, 1.42"], "other_bonds_between_the_two": ["Rh–Cl 2.39 Å, order 0.48"], "charge_on_the_first_reactants_atoms_e": 0.2}]}], "rates": {"°C": [100, 200, 300, 400], "log10_rate_constant_cm3_per_molecule_and_s": {"ωB97M-V": [-28.2, -25.5, -23.7, -22.5], "PW6B95-D3(BJ)": [-28.1, -25.4, -23.7, -22.4], "PBE0-D3(BJ)": [-28.6, -25.8, -24.0, -22.7], "r²SCAN-D4": [-28.8, -26.0, -24.1, -22.8], "range": [0.7, 0.6, 0.4, 0.4]}, "ωB97M-V_log10_chance_per_collision": [-18.6, -16.0, -14.2, -13.0], "ωB97M-V_limited_at_300_°C_by": "a saddle", "ωB97M-V_tunnelling_factor_at_the_highest_saddle": [1.0, 1.0, 1.0, 1.0]}, "doubts": ["Some of these results are doubtful; see the notes after them."], "notes_on_the_results": {"doubts": ["DFT didn't confirm the potential's lowest saddle for a stage of the singlet path, so the one given is from its next, which was up to 39 kJ/mol higher."]}, "run_times": ["search over shapes, conformers and spins, with the learned potential OrbMol-v2, 4 runs (5 to 19 atoms): 13 to 93 s each on 4 vCPUs (AMD EPYC, Intel Xeon).", "ωB97X-D3(BJ) relaxations and vibrations, and single points in four functionals, in PySCF (19 atoms): 2,607 s on 32 vCPUs (Intel Xeon).", "ωB97X-D3(BJ) relaxations and vibrations, and single points in four functionals, in PySCF (5 atoms): 66 s on 4 vCPUs (AMD EPYC).", "ωB97X-D3(BJ) relaxations and vibrations, and single points in four functionals, in PySCF, 2 runs (6 to 18 atoms): 1,873 to 2,347 s each on 16 vCPUs (AMD EPYC, Intel Xeon).", "search for a reaction's path, with the learned potential OrbMol-v2, 2 runs (24 atoms): 1,598 to 1,958 s each on 16 vCPUs (AMD EPYC).", "ωB97X-D3(BJ) saddle search and vibrations, and single points in four functionals, in PySCF (24 atoms): 59,634 s on 32 vCPUs (Intel Xeon).", "ωB97X-D3(BJ) relaxation of a complex, its vibrations, and single points in four functionals, in PySCF (24 atoms): 13,510 s on 32 vCPUs (AMD EPYC)."]}